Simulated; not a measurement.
{"property": "local vibrational modes of a defect", "host": "4H-SiC", "formula": "SiC", "defect": "P on a site of C", "symbol": "P_C", "charge": "+1", "space_group_of_the_host": "P6_3mc", "series": ["Local modes of an atom on a site of C in 4H-SiC", "Local modes of P_C in 4H-SiC, by charge", "Local modes of P_C(+1) across hosts"], "method": "Every value is calculated by DFT, and not measured, in the plane-wave PAW program VASP 6.6.1, and is in the meta-GGA r²SCAN unless it's under another method's name. The cell has 96 sites, on the lattice of r²SCAN in our DFT code, with one mean-value k-point, a cutoff of 500 eV and the PAW files C_GW_new, P_GW and Si. Its charge has a uniform background, and its forces no correction for that. Each run began with a rough one in PBEsol, from neutral atoms, whose mismatch in charge can set off a BRMIX warning there. The form and spin that it starts from were the lowest at this charge in HSE06, in a search of many sites, shapes and spins in our DFT code, on an earlier build, in which this charge is stable for some Fermi levels. That leaves out states whose carrier spreads into the host's bands. Such a search misses a lower form in about 4% of cases. r²SCAN relaxed that start, and moved the light atom (P#1) by ±0.02 Å along three axes. The other force constants began as the perfect supercell's in r²SCAN, with guessed springs for new bonds. Those that a local mode needs were then calculated, by further moves along it, until at least 95% of it lay along calculated moves. That analysis is by our own code. To compare methods, the screened hybrid HSE06 and the GGAs PBEsol and RPBE were each set to relax the defect in that cell, and to move one light atom there along its stiffest axis. All keep that one lattice. Each method's own would change its values. There is no dispersion term, spin–orbit coupling, temperature or zero-point expansion of the lattice.", "lab_check": "For modes of heavier atoms, r²SCAN passed a check against 45 measured lines in semiconductors, with none in an oxide. It found no mode for one. Its harmonic values of the rest were 2.0% off on average and 9% at worst, and its changes between defects in one host were 8% off, with the right sign in 269 of the 270 that were over 3%. HSE06 was about 2% off, and PBEsol and RPBE 3 to 4% too low. Over both H and heavier atoms, 45 isotope shifts were 4.6% off. Most of the measured lines were read in abstracts, reviews and tables, and no mode in a gap of the host's bands was among them.", "known_error": "In 95 defects in oxides, nitrides and other crystals with wide gaps, a cell of about twice this size changed local modes by 0.5% on average and 2.6% at most, but for one that relaxed otherwise. A 2×2×2 k-mesh changed those of about 120 defects by 0.2% on average and 3% at most. Harder PAW files at 950 eV changed 115 defects' modes by 0.5% on average and 7% at most. Moving every atom changed three defects' by at most 0.2%. A mode near a band's edge can count as local in one cell and not in another, and one can be missed if it's weakly localised, above all in a gap, or if it lies mostly on a displaced neighbour. Under 1,000 cm⁻¹ HSE06's values, which come from its forces, are now and then rough. ", "definitions": "A local mode here lies outside the perfect crystal's phonon bands (over 1% above their top, or in a gap and 2.5% clear of them), and has at least 30% of its kinetic energy on the light atoms and their neighbours. The defect's other atoms may have modes of their own, which are given apart, and only where they were calculated and lie over 2% above the bands. The point group is that of the atoms within about 3 Å of the defect, to 0.05 Å. Modes that it makes degenerate are given as one, at their mean, since the cell's shape and its k-points can split them, and can lower the point group too. Wavenumbers are harmonic unless they're called anharmonic, and are for each element's commonest isotope. Whether a mode shows in infrared absorption or Raman scattering isn't calculated. A light atom's force constants and own wavenumbers are with every other atom held, along its three principal axes, and aren't lines of a spectrum. Its quartiles are those of the wavenumbers among which its kinetic energy along that axis is shared once all atoms move. Inside the host's bands these are rough, since they rest mostly on the perfect crystal's force constants, and are no sharp lines. A small v is a vacancy.", "structure_in_r²SCAN": {"shape": "One P lies on a 4-fold site of C, with 4 Si at 2.14 to 2.15 Å.", "point_group": "C3v", "atoms_Å": {"P#1": "0.000 0.000 0.000", "Si#2": "0.001 2.011 0.735", "Si#3": "-1.742 -1.004 0.735", "Si#4": "1.743 -1.004 0.735", "Si#5": "0.000 0.001 -2.148"}, "largest_force_left_eV/Å": 0.003}, "electrons_in_r²SCAN": {"net_spin_μB": 0, "least_gap_within_one_spin_at_the_k_point_eV": 2.96, "energies_of_other_net_spins_above_it_unrelaxed_eV": {"2 μB": 2.92}}, "top_of_the_host's_phonon_bands_in_r²SCAN": "956 cm⁻¹, from the force constants of a perfect cell of 160 sites. Those lack the long-range field of the longest longitudinal optical waves, which may lie higher, or in a gap. Without that field a gap among the optical bands can also close, and a mode in it then isn't listed.", "local_modes": "In r²SCAN none was found about P#1, whose motion is shared among the host's own modes, or only weakly localised.", "light_atoms_in_r²SCAN": [{"atom": "P#1", "neighbours_Å": {"Si#3": 2.141, "Si#2": 2.141, "Si#4": 2.142, "Si#5": 2.148}, "principal_axes": [{"axis": "0.09 0.01 1.00", "force_constant_eV/Å²": 27.1, "own_wavenumber_cm⁻¹": 488, "quartiles_cm⁻¹": [220, 560, 630]}, {"axis": "0.29 0.96 -0.04", "force_constant_eV/Å²": 26.5, "own_wavenumber_cm⁻¹": 483, "quartiles_cm⁻¹": [260, 430, 630]}, {"axis": "0.95 -0.29 -0.08", "force_constant_eV/Å²": 26.3, "own_wavenumber_cm⁻¹": 481, "quartiles_cm⁻¹": [260, 450, 620]}]}], "own_wavenumber_of_P#1_along_its_stiffest_axis": {"by_method_cm⁻¹": {"r²SCAN": 488, "HSE06": 487, "PBEsol": 471, "RPBE": 477}, "methods'_range_as_%_of_their_mean": 3.5}, "bonds_by_method_Å": {"mean from P#1 to Si#3, Si#2, Si#4 and Si#5": {"r²SCAN": 2.143, "HSE06": 2.146, "PBEsol": 2.15, "RPBE": 2.148}}, "host_crystal": {"primitive_cell_Å": ["3.0779 0.0000 0.0000", "-1.5390 2.6655 0.0000", "0.0000 0.0000 10.0772"], "supercell_matrices": {"96 sites": [[4, 2, 0], [-2, 2, 0], [1, 2, 1]]}}, "run_times": ["r²SCAN relaxation, force constants and local modes, in VASP, in the small cell (96 atoms): 2,833 s on 16 vCPUs (Intel Xeon).", "HSE06 relaxation and displacements, in VASP, in the small cell (96 atoms): 419 s on 32 vCPUs (AMD EPYC).", "PBEsol relaxation and displacements, in VASP, in the small cell (96 atoms): 286 s on 16 vCPUs (AMD EPYC).", "RPBE relaxation and displacements, in VASP, in the small cell (96 atoms): 152 s on 16 vCPUs (AMD EPYC).", "r²SCAN single point at another spin, in VASP, in the small cell (96 atoms): 142 s on 16 vCPUs (AMD EPYC)."]}